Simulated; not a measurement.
{"title": "Ordered monolayers of R–SH (R = undec-10-enyl) on bare Au(111)", "method": "Plane-wave PAW DFT in VASP 6.6.1, at 0 K with no vibrations. rev-vdW-DF2 relaxed the structures, and r²SCAN+rVV10, optB88-vdW and BEEF-vdW are single points on those. The three vdW-DFs use VASP's recommended PAW datasets at 500 eV, and r²SCAN+rVV10 harder ones at 600 eV. The single points have real-space projectors, a dipole correction and on a metal a finer mesh of k-points than the relaxations. Smearing is Gaussian, of 0.15 eV on a metal and otherwise 0.03, and energies are extrapolated to none. At each density, rigid molecules with extended chains were packed from random starts, the learned potential PET-MAD-S with D3 relaxed and varied the best of those, and DFT relaxed the lowest few. The free molecule is the lowest of up to four conformers, with its chain extended.", "known_errors": "This kind of calculation missed our marks against measured monolayers, each of which was compared at its measured density, or else at the one with the lowest energy per molecule. For 33 layers the change of work function was off by 0.5 to 0.6 eV (69 to 87%, by the functional), mostly too negative, which is about as poor as guessing one value. Only 8 of those were measured from a clean face, and there rev-vdW-DF2 was off by 0.4 eV (56%). The tilts of 22 were off by 23° (109%), mostly too large. The thicknesses of 13 were off by 18%, and the densities of 18 by 19%, both mostly too small. The energies are unchecked. A second, harder search of 55 random layers found a packing over 0.1 eV lower for 3 of them, by up to 0.3 eV (16%). It moved their changes of work function, which depend strongly on the packing, by about 0.14 eV (12%) on average, and by up to 1.6 eV. Finer k-points moved 16 layers' energies by at most 0.02 eV (0.3% on average). The layer is a perfect crystal with at most three molecules in its cell, on a flat face. So small a cell can space the heads unevenly, which overstates a layer's crowding. A real layer has disordered chains, domains and pinholes, and may rebuild the face, as thiolates do on Cu, Ag and Au by binding adatoms. The search started from the stated form of the head, with acidic protons free to move, so another form may be lower. No barrier to forming the layer, or to its falling apart, was calculated. The energies leave out the entropy that a gas loses on binding, and any solvent, so they don't by themselves say which density forms. ", "face": {"name": "bare Au(111)", "made": "The slab was cut from the bulk crystal, with 4 atomic layers. The lowest 2 are held at the bulk's places. It keeps the lattice constants of r²SCAN+rVV10, and was relaxed again in each layer's own cell.", "caveat": "The slab lacks the real face's herringbone reconstruction."}, "molecule": {"formula": "C₁₁H₂₂S", "smiles": "SCCCCCCCCCC=C", "R": "undec-10-enyl"}, "equation": "R–SH → RS* + ½ H₂", "notation": "* marks what is on the face, and a negative energy is downhill from the clean face and the gas. A tilt is from the face's normal, and the thickness runs from the clean face's highest atom to each molecule's highest, both other than H, and is averaged over the cell's molecules. The change of work function is that of the vacuum level over the face, against that under the slab.", "layers": [{"molecules_per_nm²": 5.49, "area_per_molecule_Å²": 18.2, "molecules_in_the_cell": 2, "k_points": "6×9", "energy_of_the_equation_per_molecule_eV": {"rev-vdW-DF2": -1.24, "r²SCAN+rVV10": -1.34, "optB88-vdW": -1.56, "BEEF-vdW": -0.39}, "energy_per_area_in_rev-vdW-DF2_eV_per_nm²": -6.8, "change_of_work_function_eV": {"rev-vdW-DF2": -1.15, "r²SCAN+rVV10": -1.02, "optB88-vdW": -1.1, "BEEF-vdW": -0.91}, "work_function_of_the_clean_slab_eV": {"rev-vdW-DF2": 5.47, "r²SCAN+rVV10": 5.28, "optB88-vdW": 5.49, "BEEF-vdW": 5.37}, "tilt_of_each_tail_degrees": [26, 26], "thickness_Å": 14.5, "gauche_bonds_within_the_cell's_tails": 0, "each_molecule's_bonds_to_the_face_Å": ["S–Au 2.52, S–Au 2.53", "S–Au 2.47, S–Au 2.57"], "packings_relaxed_with_the_potential": 80, "DFT's_other_packings_above_it_eV_per_molecule": [0.02, 0.13]}, {"molecules_per_nm²": 4.58, "area_per_molecule_Å²": 21.8, "molecules_in_the_cell": 1, "k_points": "9×9", "energy_of_the_equation_per_molecule_eV": {"rev-vdW-DF2": -1.39, "r²SCAN+rVV10": -1.46, "optB88-vdW": -1.72, "BEEF-vdW": -0.75}, "energy_per_area_in_rev-vdW-DF2_eV_per_nm²": -6.3, "change_of_work_function_eV": {"rev-vdW-DF2": -1.24, "r²SCAN+rVV10": -1.13, "optB88-vdW": -1.21, "BEEF-vdW": -1.02}, "work_function_of_the_clean_slab_eV": {"rev-vdW-DF2": 5.44, "r²SCAN+rVV10": 5.25, "optB88-vdW": 5.46, "BEEF-vdW": 5.34}, "tilt_of_each_tail_degrees": [38], "thickness_Å": 12.9, "gauche_bonds_within_the_cell's_tails": 0, "each_molecule's_bonds_to_the_face_Å": ["S–Au 2.48, S–Au 2.49"], "packings_relaxed_with_the_potential": 56, "DFT's_other_packings_above_it_eV_per_molecule": [0.01, 0.05]}, {"molecules_per_nm²": 3.92, "area_per_molecule_Å²": 25.5, "molecules_in_the_cell": 2, "k_points": "4×9", "energy_of_the_equation_per_molecule_eV": {"rev-vdW-DF2": -1.38, "r²SCAN+rVV10": -1.48, "optB88-vdW": -1.67, "BEEF-vdW": -0.7}, "energy_per_area_in_rev-vdW-DF2_eV_per_nm²": -5.4, "change_of_work_function_eV": {"rev-vdW-DF2": -1.21, "r²SCAN+rVV10": -1.12, "optB88-vdW": -1.2, "BEEF-vdW": -1.0}, "work_function_of_the_clean_slab_eV": {"rev-vdW-DF2": 5.49, "r²SCAN+rVV10": 5.3, "optB88-vdW": 5.51, "BEEF-vdW": 5.39}, "tilt_of_each_tail_degrees": [47, 46], "thickness_Å": 11.9, "gauche_bonds_within_the_cell's_tails": 0, "each_molecule's_bonds_to_the_face_Å": ["S–Au 2.46, S–Au 2.48", "S–Au 2.46, S–Au 2.49"], "packings_relaxed_with_the_potential": 80, "DFT's_other_packings_above_it_eV_per_molecule": [0.03, 0.13]}], "between_the_densities": {"molecules_per_nm²_with_the_lowest_energy_per_molecule": {"rev-vdW-DF2": 4.58, "r²SCAN+rVV10": 3.92, "optB88-vdW": 4.58, "BEEF-vdW": 4.58}, "one_density_is_within_0.05_eV_of_the_lowest_in_every_method": true, "energy_of_each_added_molecule_eV": {"from 3.92 to 4.58 per nm²": {"rev-vdW-DF2": -1.4, "r²SCAN+rVV10": -1.4, "optB88-vdW": -2.0, "BEEF-vdW": -1.0}, "from 4.58 to 5.49 per nm²": {"rev-vdW-DF2": -0.5, "r²SCAN+rVV10": -0.7, "optB88-vdW": -0.7, "BEEF-vdW": 1.4}}, "note": "An added molecule's energy is a small difference between two layers, which magnifies their errors several times."}, "structure_of_one_layer": {"molecules_per_nm²": 4.58, "cell_Å": [[-0.0, 5.022, 0.0], [-4.349, -2.511, 0.0], [0.0, 0.0, 42.0]], "atoms_Å": ["Au -2.90 1.67 1.00 held", "Au -1.45 0.84 3.37 held", "Au -0.03 0.02 5.73", "Au -2.88 1.66 7.98", "Au -1.45 -0.84 1.00 held", "Au 0.00 3.35 3.37 held", "Au -2.91 -0.05 5.77", "Au -1.41 -0.93 8.29", "Au 0.00 1.67 1.00 held", "Au -2.90 -1.67 3.37 held", "Au -1.41 2.55 5.77", "Au 0.10 1.70 8.26", "S -5.18 -2.02 10.24", "C -3.72 -2.69 11.14", "C -3.49 -1.90 12.42", "C -2.19 -2.32 13.12", "C -1.94 -1.58 14.43", "C -0.62 -1.96 15.10", "C -0.37 -1.23 16.42", "C 0.94 -1.63 17.10", "C 1.17 -0.92 18.43", "C 2.39 -1.45 19.19", "C 2.56 -0.82 20.54", "C 3.73 -0.42 21.05", "H -3.91 -3.76 11.34", "H -2.83 -2.62 10.49", "H -3.42 -0.82 12.17", "H -4.35 -2.01 13.10", "H -2.22 -3.41 13.32", "H -1.35 -2.16 12.43", "H -1.95 -0.48 14.24", "H -2.78 -1.77 15.13", "H 0.21 -1.76 14.40", "H -0.61 -3.05 15.28", "H -0.37 -0.13 16.24", "H -1.21 -1.42 17.11", "H 0.93 -2.73 17.27", "H 1.79 -1.44 16.41", "H 0.28 -1.03 19.07", "H 1.29 0.17 18.26", "H 2.26 -2.55 19.32", "H 3.31 -1.32 18.59", "H 1.65 -0.70 21.13", "H 4.67 -0.53 20.50", "H 3.79 0.03 22.05"]}, "run_times": ["rev-vdW-DF2 relaxation of a molecule in VASP, with the learned potential PET-MAD-S choosing the steps, 4 runs (34 atoms): 273 to 756 s each on 32 vCPUs (AMD EPYC).", "single points of a molecule in VASP, in rev-vdW-DF2, optB88-vdW, BEEF-vdW (34 atoms): 406 s on 32 vCPUs (AMD EPYC).", "single points of a molecule in VASP, in r²SCAN+rVV10 (34 atoms): 473 s on 32 vCPUs (Intel Xeon).", "rev-vdW-DF2 relaxation of a molecule in VASP, with the learned potential PET-MAD-S choosing the steps (2 atoms): 160 s on 8 vCPUs (AMD EPYC).", "single points of a molecule in VASP, in rev-vdW-DF2, optB88-vdW, BEEF-vdW (2 atoms): 206 s on 8 vCPUs (AMD EPYC).", "single points of a molecule in VASP, in r²SCAN+rVV10 (2 atoms): 183 s on 8 vCPUs (AMD EPYC).", "search over packings with the learned potential PET-MAD-S and D3, 2 runs (86 to 94 atoms): 369 to 482 s each on 32 vCPUs (Intel Xeon).", "rev-vdW-DF2 relaxation in VASP, with the learned potential PET-MAD-S choosing the steps, 6 runs (86 to 94 atoms): 1,247 to 3,372 s each on 32 vCPUs (AMD EPYC, Intel Xeon).", "rev-vdW-DF2 relaxation in VASP, with the learned potential PET-MAD-S choosing the steps, 9 runs (12 to 45 atoms): 438 to 2,462 s each on 16 vCPUs (AMD EPYC, Intel Xeon).", "single points in VASP, in rev-vdW-DF2, optB88-vdW, BEEF-vdW, 2 runs (86 to 94 atoms): 1,593 to 2,319 s each on 32 vCPUs (AMD EPYC).", "single points in VASP, in r²SCAN+rVV10, 6 runs (12 to 94 atoms): 1,456 to 7,012 s each on 32 vCPUs (AMD EPYC, Intel Xeon).", "single points in VASP, in rev-vdW-DF2, with spin, 2 runs (86 to 94 atoms): 863 to 956 s each on 32 vCPUs (AMD EPYC).", "single points in VASP, in rev-vdW-DF2, optB88-vdW, BEEF-vdW, 4 runs (12 to 45 atoms): 998 to 2,439 s each on 16 vCPUs (AMD EPYC, Intel Xeon).", "search over packings with the learned potential PET-MAD-S and D3 (45 atoms): 173 s on 16 vCPUs (Intel Xeon).", "single points in VASP, in rev-vdW-DF2, with spin (45 atoms): 634 s on 16 vCPUs (AMD EPYC)."]}